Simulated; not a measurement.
{"formula": "Sr3LaBi3", "space_group": "P2_13", "property": "band gap", "method": {"name": "HSE06, without phonons or spin–orbit coupling, but for the values that name the coupling", "program": "dft", "known_error": "In our tests on 56 compounds of Tl, Pb or Bi, HSE06 without spin–orbit coupling missed the measured gap by 0.5 eV on average, and was usually too wide."}, "notes": ["The change that spin–orbit coupling makes to the gap is from HSE06 made self-consistent with it.", "The gap with the coupling is the one to compare with measurement.", "In our tests on 16 gaps under 4 eV, HSE06 with the coupling was 0.2 eV narrower than measured on average, and it can be 1 eV narrower in an ionic crystal.", "The remaining notes are on the crystal's structure and ground state.", "The ground state's band edges weren't searched for again with spin–orbit coupling, so its gap with that may be too wide. The ground state's two gaps alone don't show whether spin–orbit coupling has inverted the bands."], "caution": "Some of these results are doubtful; see the notes after them.", "structure": {"cell": {"a": 10.04}, "sites": [["Sr", "4a", 0.0709, 0.0709, 0.0709], ["Sr", "4a", 0.574, 0.574, 0.574], ["Sr", "4a", 0.8174, 0.8174, 0.8174], ["La", "4a", 0.3187, 0.3187, 0.3187], ["Bi", "12b", 0.0054, 0.25, 0.3801]], "relaxed_in": "r²SCAN+rVV10", "starting_structure": "a guess, made by putting other elements into another crystal's structure, and relaxing or resizing it with learned potentials"}, "values": {"band_gap_eV": 1.11, "gap_type": "direct", "valence_top_at": "Γ", "conduction_bottom_at": "Γ", "least_direct_gap_eV": 1.11, "band_gap_with_spin_orbit_eV": 0.53, "gap_type_with_spin_orbit": "indirect, but nearly direct", "least_direct_gap_with_spin_orbit_eV": 0.55}, "ground_state": {"method": "r²SCAN+rVV10", "program": "dft", "energy_above_hull_meV_per_atom": 0, "band_gap_eV": 0.96, "band_gap_with_spin_orbit_eV": 0.49, "magnetic_order": "none"}, "notes_on_the_results": {"notes": ["That run has a finer k-mesh, on which the gap without the coupling is 1.08 eV.", "In so narrow a gap the coupling may have inverted the bands, which this calculation doesn't check."]}, "run_times": {"this_property": ["HSE06 single point, 2 runs (28 atoms): 29 s (2×2×2 k-mesh) and 41 s (3×3×3 k-mesh) on 32 vCPUs.", "HSE06 single point with band energies (28 atoms, 3×3×3 k-mesh, bands at 1 k-point): 54 s on 32 vCPUs (AMD EPYC).", "HSE06+SOC single point (28 atoms, 3×3×3 k-mesh): 6.5 min on 32 vCPUs (AMD EPYC).", "HSE06+SOC single point with band energies (28 atoms, 3×3×3 k-mesh, bands at 1 k-point): 7.9 min on 32 vCPUs (AMD EPYC).", "Together these used 8.8 vCPU-hours."]}}